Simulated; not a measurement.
{"material": "Pnma MoO₃(100) on F-43m ZnS(110)", "family": "junctions of semiconductors and insulators", "design": {"substrate": "ZnS", "film": "MoO3", "fit": 1}, "method": "One abrupt interface between two stoichiometric slabs in vacuum, at 0 K, with the film strained to the substrate. Each crystal was relaxed beforehand in r²SCAN+rVV10 in VASP. The learned potential PET-MAD ranked its faces and endings, and with D3 chose the arrangement, and but for a ferromagnet set the film's thinning and inner displacements and each slab's far face, which DFT holds as they are. r²SCAN+rVV10 in our DFT code (PAW, 480 eV, dipole correction) relaxed up to 6 Å on each side of the interface, and the same atoms of each slab alone, for up to three pairs of endings. The values are those of the pair with the highest work of separation less what its two cuts cost in the potential. Band edges are those of the unstrained bulk crystals in HSE06, plus any spin–orbit shift from r²SCAN in VASP, lined up by the atoms' potentials in each slab's middle, and followed to the interface along any field there.", "check_against_measurements": {"summary": "The valence offsets were compared with published measurements on 103 pairs, whatever face was measured, and the conduction offsets on 40, many of them derived from measured gaps. They were 0.91 and 0.93 eV off (root mean square). Half of the valence offsets were within 0.38 eV, but 19 missed by over 1 eV, and the worst by 3.9 eV. Sorted afterwards, those with a face that is said to be made neutral by a partly filled plane, or with a warning of a field, did no better than predicting no change, and those with a gap of over 6 eV were about 1.2 eV off. The work and the dipole are unchecked. About a fifth of the library was added after this comparison: most of its magnets, ordered alloys and semimetals, every crystal of over 24 atoms, and those with Pr, Nd or a noble gas.", "properties": {"valence offset": {"bar": "missed, with a mean error in a change of 0.92 eV, against a bar of 0.35 and 1.76 for predicting no change", "least_change_taken_as_resolved": "0.95 eV"}, "conduction offset": {"bar": "missed, with a mean error in a change of 0.70 eV, against a bar of 0.35 and 1.42 for predicting no change", "least_change_taken_as_resolved": "0.95 eV"}}}, "known_limit": "Our DFT code often warns that a k-mesh, which is shifted off Γ, lacks the crystal's symmetry. For 107 bulk crystals with that warning, the HSE06 gaps were within 0.1 eV of VASP's. Its effect on the slabs is untested.", "warnings": ["Nothing tests whether the two crystals would react, or whether this interface could be grown. Other faces, endings or oxygen contents can give very different values."], "substrate": {"formula": "ZnS", "space_group": "F-43m", "lattice_lengths_A": [5.37, 5.37, 5.37], "face": "(110)", "cells_in_the_ending": 1, "outer_planes_before_relaxing": "ZnS, ZnS at 1.9 Å", "hse06_gap_eV": 3.4, "spin_orbit_coupling_included": true, "bare_ionisation_energy_eV": 6.8, "bare_electron_affinity_eV": 3.39}, "film": {"formula": "MoO3", "space_group": "Pnma", "lattice_lengths_A": [13.616, 3.687, 3.901], "face": "(100)", "cells_in_the_ending": 1, "outer_planes_before_relaxing": "O, MoO at 1.8 Å, O at 2.2 Å", "hse06_gap_eV": 3.2, "spin_orbit_coupling_included": true, "bare_ionisation_energy_eV": 9.53, "bare_electron_affinity_eV": 6.33}, "fit": "3 cells of MoO₃(100) on 2 of ZnS(110), with [001] along [1-10], in 40.8 Å² and 112 atoms; the film is strained by −2.7% and −2.9% in the plane and +3.8% along its normal", "values": {"valence_offset_eV": -2.38, "conduction_offset_eV": -2.58, "work_of_separation_J_per_m2": 0.3, "shortest_distance_across_A": 2.2, "interface_dipole_eV": 0.36, "alignment": "staggered (type II), with the lower conduction edge in MoO₃ and the higher valence edge in ZnS"}, "standard_errors": {}, "definitions": {"valence_offset_eV": "The film's valence edge less the substrate's.", "conduction_offset_eV": "The film's conduction edge less the substrate's.", "work_of_separation_J_per_m2": "The energy to part the interface into two relaxed slabs, with the film still strained.", "shortest_distance_across_A": "The shortest distance between an atom of the substrate and one of the film.", "interface_dipole_eV": "How far joining raises the film's levels against the substrate's, from where a common vacuum level puts them."}, "search": ["the learned potential PET-MAD, with D3's dispersion, relaxed 32 placings, and has a work of separation of 0.34 J/m² for this one", "ZnS ends, before relaxing and in one cell of its face, in ZnS, ZnS at 1.9 Å", "MoO₃ ends, before relaxing and in one cell of its face, in O, MoO at 1.8 Å, O at 2.2 Å"], "other_endings": [], "bonding": "shortest distance across 2.20 Å (O–Zn, the film's atom first); contacts within 1.17 times their covalent radii and 0.7 Å of both atoms' shortest: O–Zn 2.5 per nm² at 2.20 Å", "structure": {"cell_A": [[3.798, 0.0, 0.0], [0.0, 10.741, 0.0], [0.0, 0.0, 53.76]], "symbols": "Zn S Zn S Zn S Zn S Zn S Zn S Zn S Zn S Zn S Zn S Zn S Zn S Zn S Zn S Zn S Zn S Zn S Zn S Zn S Zn S O Mo O O O O Mo O O Mo O O O O Mo O O Mo O O O O Mo O O Mo O O O O Mo O O Mo O O O O Mo O O Mo O O O O Mo O O Mo O O O O Mo O O Mo O O O O Mo O O Mo O O O O Mo O", "substrate_atoms": 40, "positions_from_the_learned_potential_A": [[1.9, 3.07, 7.61], [3.8, 4.12, 7.05], [0.0, 10.74, 8.99], [1.9, 1.34, 9.09], [1.9, 2.7, 11.0], [0.0, 4.05, 10.95], [3.8, 5.37, 12.87], [1.9, 1.34, 12.87], [1.9, 2.69, 14.77], [3.8, 4.03, 14.77], [0.0, 0.0, 16.66], [1.9, 1.34, 16.66], [1.9, 2.69, 18.56], [0.0, 4.03, 18.56], [3.8, 0.08, 20.43], [1.9, 1.42, 20.49], [1.89, 2.65, 22.57], [3.79, 4.04, 22.49], [3.79, 0.05, 23.98], [1.9, 1.19, 24.32], [1.9, 8.44, 7.61], [3.8, 9.49, 7.05], [0.0, 5.37, 8.99], [1.9, 6.71, 9.09], [1.9, 8.07, 11.0], [0.0, 9.42, 10.95], [3.8, 10.74, 12.87], [1.9, 6.71, 12.87], [1.9, 8.06, 14.77], [3.8, 9.4, 14.77], [0.0, 5.37, 16.66], [1.9, 6.71, 16.66], [1.9, 8.06, 18.56], [0.0, 9.4, 18.56], [3.8, 5.3, 20.53], [1.9, 6.65, 20.41], [1.9, 8.05, 22.28], [3.79, 9.37, 22.2], [3.79, 5.81, 24.0], [1.89, 6.99, 24.26], [0.22, 4.13, 46.71], [0.33, 4.13, 45.05], [2.07, 4.12, 44.78], [0.07, 2.34, 44.44], [0.14, 4.13, 42.56], [1.94, 2.33, 42.24], [3.67, 2.33, 41.97], [3.78, 2.33, 40.3], [1.87, 4.12, 39.63], [1.77, 4.13, 37.96], [0.03, 4.16, 37.69], [2.03, 2.35, 37.36], [1.97, 4.14, 35.49], [0.17, 2.32, 35.17], [2.23, 2.37, 34.9], [2.12, 2.39, 33.23], [0.23, 4.18, 32.56], [0.33, 4.18, 30.9], [2.07, 4.2, 30.63], [0.08, 2.37, 30.36], [0.14, 4.16, 28.54], [1.93, 2.4, 28.02], [3.67, 2.44, 27.75], [3.79, 2.73, 26.11], [0.22, 0.55, 46.71], [0.33, 0.55, 45.05], [2.07, 0.54, 44.78], [0.07, 9.5, 44.44], [0.14, 0.54, 42.56], [1.94, 9.5, 42.24], [3.67, 9.5, 41.97], [3.78, 9.49, 40.3], [1.87, 0.54, 39.63], [1.77, 0.55, 37.96], [0.03, 0.58, 37.69], [2.03, 9.51, 37.36], [1.97, 0.56, 35.49], [0.17, 9.48, 35.17], [2.23, 9.53, 34.9], [2.12, 9.55, 33.23], [0.23, 0.6, 32.56], [0.33, 0.58, 30.9], [2.07, 0.56, 30.59], [0.08, 9.54, 30.21], [0.13, 0.6, 28.22], [1.94, 9.54, 27.9], [3.68, 9.56, 27.66], [0.0, 9.59, 25.97], [0.22, 7.71, 46.71], [0.33, 7.71, 45.05], [2.07, 7.7, 44.78], [0.07, 5.92, 44.44], [0.14, 7.71, 42.56], [1.94, 5.91, 42.24], [3.67, 5.91, 41.97], [3.78, 5.91, 40.3], [1.87, 7.7, 39.63], [1.77, 7.71, 37.96], [0.03, 7.74, 37.69], [2.03, 5.93, 37.36], [1.97, 7.72, 35.49], [0.17, 5.9, 35.17], [2.23, 5.95, 34.9], [2.12, 5.97, 33.23], [0.23, 7.76, 32.56], [0.32, 7.78, 30.9], [2.07, 7.78, 30.6], [0.08, 6.0, 30.25], [0.14, 7.77, 28.23], [1.93, 5.96, 28.12], [3.66, 5.93, 27.89], [0.0, 5.61, 26.23]], "relaxed_positions_A": [[1.9, 3.07, 7.61], [3.8, 4.12, 7.05], [0.0, 10.74, 8.99], [1.9, 1.34, 9.09], [1.9, 2.7, 11.0], [0.0, 4.05, 10.95], [3.8, 5.37, 12.87], [1.9, 1.34, 12.87], [1.9, 2.69, 14.77], [3.8, 4.03, 14.77], [0.0, 0.0, 16.66], [1.9, 1.34, 16.66], [1.9, 2.69, 18.56], [0.0, 4.03, 18.56], [3.8, 0.08, 20.41], [1.9, 1.41, 20.5], [1.89, 2.66, 22.53], [3.79, 4.04, 22.48], [3.79, 0.05, 23.99], [1.89, 1.22, 24.33], [1.9, 8.44, 7.61], [3.8, 9.49, 7.05], [0.0, 5.37, 8.99], [1.9, 6.71, 9.09], [1.9, 8.07, 11.0], [0.0, 9.42, 10.95], [3.8, 10.74, 12.87], [1.9, 6.71, 12.87], [1.9, 8.06, 14.77], [3.8, 9.4, 14.77], [0.0, 5.37, 16.66], [1.9, 6.71, 16.66], [1.9, 8.06, 18.56], [0.0, 9.4, 18.56], [3.8, 5.31, 20.5], [1.9, 6.66, 20.43], [1.89, 8.06, 22.29], [3.79, 9.38, 22.22], [3.79, 5.8, 23.98], [1.89, 7.0, 24.29], [0.22, 4.07, 46.63], [0.33, 4.07, 44.97], [2.07, 4.07, 44.7], [0.07, 2.28, 44.36], [0.14, 4.07, 42.47], [1.94, 2.28, 42.16], [3.67, 2.28, 41.88], [3.78, 2.28, 40.22], [1.87, 4.06, 39.55], [1.77, 4.07, 37.88], [0.03, 4.1, 37.6], [2.03, 2.29, 37.28], [1.97, 4.08, 35.41], [0.17, 2.26, 35.09], [2.23, 2.31, 34.82], [2.12, 2.33, 33.15], [0.23, 4.12, 32.48], [0.35, 4.12, 30.82], [2.09, 4.13, 30.57], [0.08, 2.31, 30.25], [0.15, 4.12, 28.51], [1.93, 2.32, 28.07], [3.68, 2.36, 27.81], [3.79, 2.61, 26.16], [0.22, 0.49, 46.63], [0.33, 0.49, 44.97], [2.07, 0.49, 44.7], [0.07, 9.44, 44.36], [0.14, 0.49, 42.47], [1.94, 9.44, 42.16], [3.67, 9.44, 41.88], [3.78, 9.44, 40.22], [1.87, 0.48, 39.55], [1.77, 0.49, 37.88], [0.03, 0.52, 37.6], [2.03, 9.45, 37.28], [1.97, 0.5, 35.41], [0.17, 9.42, 35.09], [2.23, 9.47, 34.82], [2.12, 9.49, 33.15], [0.23, 0.54, 32.48], [0.34, 0.51, 30.82], [2.08, 0.51, 30.54], [0.08, 9.47, 30.17], [0.14, 0.51, 28.26], [1.95, 9.49, 27.82], [3.7, 9.51, 27.58], [0.01, 9.61, 25.89], [0.22, 7.65, 46.63], [0.33, 7.65, 44.97], [2.07, 7.65, 44.7], [0.07, 5.86, 44.36], [0.14, 7.65, 42.47], [1.94, 5.86, 42.16], [3.67, 5.86, 41.88], [3.78, 5.86, 40.22], [1.87, 7.64, 39.55], [1.77, 7.65, 37.88], [0.03, 7.68, 37.6], [2.03, 5.87, 37.28], [1.97, 7.66, 35.41], [0.17, 5.84, 35.09], [2.23, 5.89, 34.82], [2.12, 5.91, 33.15], [0.23, 7.7, 32.48], [0.34, 7.71, 30.82], [2.08, 7.71, 30.53], [0.08, 5.93, 30.19], [0.14, 7.71, 28.15], [1.94, 5.9, 28.03], [3.68, 5.86, 27.8], [0.01, 5.5, 26.16]], "largest_force_eV_per_A": 0.106}, "run_times": ["structure search with the learned potential PET-MAD and D3 (112 atoms): 234 s on 16 vCPUs (AMD EPYC).", "r²SCAN+rVV10 potentials and edges of a bulk crystal in our DFT code, 2 runs (2 to 16 atoms): 4 to 6 s each on 16 vCPUs (AMD EPYC).", "HSE06 band edges of a bulk crystal in our DFT code, 2 runs (2 to 16 atoms): 9 to 13 s each on 16 vCPUs (Intel Xeon).", "r²SCAN+rVV10 relaxation of a slab in our DFT code, 3 runs (40 to 112 atoms): 17 to 675 s each on 16 vCPUs (AMD EPYC, Intel Xeon).", "r²SCAN+rVV10 single point of a slab in our DFT code, 3 runs (40 to 112 atoms): 13 to 110 s each on 16 vCPUs (AMD EPYC, Intel Xeon)."]}